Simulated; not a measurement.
{"formula": "Sc3Pt2Ga9", "space_group": "Immm", "property": "orbital make-up of the electronic states", "method": {"name": "r²SCAN, with Löwdin's projections of the states", "program": "our DFT code", "known_error": "In our tests on 61 crystals, our DFT code and VASP agreed within 0.05 eV on a centre and 1 point on a share nine times in ten, but another choice of orbitals often changes a share by 10 to 60% of itself, and typically moves a centre by 0.1 eV, or by 0.3 for an early metal's d and 0.7 for a metal's p."}, "notes": ["Our DFT code projects the states on free atoms' orbitals, made orthogonal by Löwdin's method, and our own script averages over energy, so counts and shares are approximate.", "A shell's centre is the mean energy of the middle 80% of its filled states, over all its element's atoms, and its marks are the means around their 10% and 90% points. Its count includes its share of the bonds, so a formally empty shell has one too.", "Energies are from the Fermi level, and states are counted down to −12 eV, or −17 for Sc 3d, Ga 4s and Ga 4p. A shell may have gaps between its marks, so its centre is a mean and needn't be a level. Weight in a distant band can pull a mark far out, and the centre too.", "Densities of states are of both spins, and are converged to about 5%, except beside narrow peaks and in dips. Those at the Fermi level are averaged over about 0.1 eV, so beside a steep edge they take in its tail.", "The rest of the states lies in shells that aren't named, such as most elements' outer s, or in no orbital, as between the atoms. Most metals' empty p shells aren't projected on, so their neighbours' counts and shares take in part of that weight.", "The d shell of Sc is wide enough to take in part of the neighbours' states, so its weight in the filled states and at the Fermi level can be too high.", "These states are calculated without spin–orbit coupling, which would split Pt 5d."], "structure": {"cell": {"a": 4.042, "b": 9.881, "c": 11.923}, "sites": [["Sc", "2a", 0, 0, 0], ["Sc", "4i", 0, 0, 0.3195], ["Pt", "4h", 0, 0.2137, 0.5], ["Ga", "2d", 0.5, 0, 0.5], ["Ga", "8l", 0, 0.2854, 0.1351], ["Ga", "8l", 0, 0.3777, 0.3373]], "relaxed_in": "r²SCAN", "starting_structure": "a guess, made by putting other elements into a known structure and scaling its cell"}, "values": {"filled_shells": {"Sc 3d": {"electrons_per_atom": 1.9, "centre_eV": -1.98, "lower_mark_eV": -6.3, "upper_mark_eV": -0.3}, "Pt 5d": {"electrons_per_atom": 8.9, "centre_eV": -4.1, "lower_mark_eV": -6.0, "upper_mark_eV": -2.0}, "Ga 4s": {"electrons_per_atom": 1.0, "centre_eV": -7.29, "lower_mark_eV": -10.5, "upper_mark_eV": -2.4}, "Ga 4p": {"electrons_per_atom": 2.3, "centre_eV": -3.95, "lower_mark_eV": -8.7, "upper_mark_eV": -1.0}}, "states_at_the_fermi_level_per_eV_per_atom": 0.32, "mean_states_per_eV_per_atom_in_ranges_from_the_fermi_level": {"−1.5 to 0 eV": 0.4, "−0.3 to 0 eV": 0.32, "0 to 0.3 eV": 0.29, "0 to 1.5 eV": 0.37}, "shares_at_the_fermi_level_percent": {"Sc 3d": 47, "Ga 4p": 32, "Ga 4s": 8, "Pt 5d": 8, "the rest": 6}, "states_at_the_fermi_level_per_eV_per_atom_of_its_element": {"Sc 3d": 0.69, "Pt 5d": 0.17, "Ga 4s": 0.038, "Ga 4p": 0.16}}, "ground_state": {"method": "r²SCAN", "program": "our DFT code", "energy_above_hull_meV_per_atom": 57, "magnetic_order": "none"}, "notes_on_the_results": {"notes": ["Within 1.5 eV of the Fermi level the density of states, per eV and atom and averaged over about 0.1 eV, is highest (0.55) at +1.45 eV. Within 1.5 eV of the Fermi level it is lowest (0.27) at +0.40 eV."]}, "run_times": {"this_property": ["Our DFT code, r²SCAN single point with density of states (14 atoms, 10×10×10 k-mesh, 18×18×18 k-mesh for the density of states): 1.9 min on 16 vCPUs (AMD EPYC)."]}}